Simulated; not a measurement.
{"series": "Paramagnetic pairs with an interstitial Si in silicon, at the charge 0", "what_changes": "its partner (a small v is a vacancy)", "about": "These values are gathered from the members' own records, and the series may have further members that aren't given here. A pair of members is compared in the methods that have both. The methods disagree on it if two put it in opposite orders, each by more than any stated margin, and it's otherwise too close to tell if one is within that margin. Signs are counted likewise. A percentage is null where the mean size is within the margin. Agreement between methods doesn't show that they're right.", "quantities": [{"quantity": "the principal hyperfine coupling of ²⁹Si, for the shell and along the axis where it's largest in HSE06, in MHz", "methods_and_checks": ["These are calculated by DFT in VASP, in HSE06, a dielectric-dependent PBE0, r²SCAN and PBEsol, all at HSE06's static structure, with no spin–orbit coupling. Even in the hybrids, a small isotropic part can be off by tens of per cent or more for that reason, as each record's tests on radicals show. Each cell has one k-point. For the same spin density a coupling goes as 1/S. Against measured couplings, HSE06's median error in size was 7% for nuclei other than transition-metal guests' own, which passed our check, and 39% for those, which missed it: d³ and d⁵ ions were too small, and the d⁷ and d⁸ ions of Co, Ni and Cu too large."], "members": [{"member": "B_Si, S = 1/2", "note": "never the lowest charge", "HSE06": -113.0, "DD-PBE0": -101.0, "r²SCAN": -119.0, "PBEsol": -87.0}, {"member": "Bi_Si, S = 1/2", "HSE06": -81.4, "DD-PBE0": -82.5, "r²SCAN": -86.5, "PBEsol": -82.4}, {"member": "In_Si, S = 1/2", "note": "its spin is spread widely", "HSE06": -87.9, "DD-PBE0": -84.2, "r²SCAN": -87.6}, {"member": "Sb_Si, S = 1/2", "HSE06": -76.9, "DD-PBE0": -78.4, "r²SCAN": -82.1, "PBEsol": -79.3}]}]}